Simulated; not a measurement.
{"formula": "DyY3V4O16", "space_group": "C222", "property": "band gap", "method": {"name": "HSE06, without phonons or spin–orbit coupling", "program": "our DFT code"}, "notes": ["Whether the gap is direct is left open, since the calculated cell is nearly 2 copies of a smaller one, whose bands it folds together.", "Real 4f levels can lie within the gap, and absorb light below it.", "The remaining notes are on the crystal's structure and ground state.", "Dy is calculated as trivalent, with its 4f electrons held in the core, so their moment and levels are left out. Its PAW file is pslibrary's, regenerated with an added f projector that was set by agreement with VASP."], "values": {"band_gap_eV": 4.49, "gap_type": null, "least_direct_gap_eV": null}, "structure": {"cell": {"a": 6.28, "b": 10.08, "c": 10.079}, "sites": [["Dy", "2a", 0, 0, 0], ["Y", "2c", 0.5, 0, 0.5], ["Y", "4k", 0.25, 0.25, 0.2498], ["V", "2b", 0, 0.5, 0], ["V", "2d", 0, 0, 0.5], ["V", "4k", 0.25, 0.25, 0.7502], ["O", "8l", 0.0764, 0.1579, 0.8423], ["O", "8l", 0.0763, 0.342, 0.6582], ["O", "8l", 0.1737, 0.0921, 0.408], ["O", "8l", 0.1742, 0.4081, 0.0919]], "relaxed_in": "r²SCAN", "starting_structure": "a guess, made by putting other elements into another crystal's structure, and relaxing or resizing it with learned potentials"}, "ground_state": {"method": "r²SCAN", "program": "our DFT code", "energy_above_hull_meV_per_atom": 0, "band_gap_eV": 3.34, "magnetic_order_without_4f_moments": "none"}, "notes_on_the_results": {"on_the_method": {"known_error": "In our tests on 35 oxides of early transition metals to which it gave over 4 eV, HSE06's gap was always wider than the measured one, mostly an edge of absorption, by 1.0 eV on average."}}, "run_times": {"this_property": ["Our DFT code, HSE06 single point with band energies (24 atoms, 18 k-points, bands at 4 k-points): 2.9 min on 16 vCPUs (Intel Xeon)."]}}